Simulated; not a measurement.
{"material": "Fdd2 Ba₃P₄(100) on P6₃/mmc Sc₂O₂S(0001)", "family": "junctions of semiconductors and insulators", "design": {"substrate": "Sc2O2S", "film": "Ba3P4", "fit": 1}, "method": "One abrupt interface between two stoichiometric slabs in vacuum, at 0 K, with the film strained to the substrate. Indices are on the axes of each space group's standard setting. Each crystal was relaxed beforehand in r²SCAN+rVV10 in VASP. The learned potential PET-MAD ranked its faces and endings, and with D3 chose the arrangement, and but for magnetic metals and some other magnets set the film's thinning and inner displacements and each slab's far face, which DFT holds as they are. r²SCAN+rVV10 in our DFT code (PAW, 480 eV, dipole correction) relaxed up to 6 Å on each side of the interface, and the same atoms of each slab alone, for up to three pairs of endings. The values are those of the pair with the highest work of separation less the cost of its two cuts, which is the potential's less what the bare slabs gain in DFT. That pair's bare film is then compared, by its shape, with a table, made once beforehand, of the substrates that this library's calculations relaxed for the same cut of its face. Here the most like of them lies clearly above the lowest in a cell that tiles this one, of those with no more paired anions. So the film is also started from that lowest slab, strained to fit, and relaxed and run in the same way as the search's. It ends 0.35 J/m² lower, so the work of separation, the film's bare levels and the dipole are that film's. The field that carries the film's band edges to the interface in the joined cell is still fitted with the search's own film. Band edges are those of the unstrained bulk crystals in HSE06, plus any spin–orbit shift, lined up by the atoms' potentials in each slab's middle, and followed to the interface along any field there. The spin–orbit shifts of Ba₃P₄ are from r²SCAN in VASP.", "check_against_measurements": {"summary": "The valence offsets were compared with published measurements on 103 pairs, whatever face was measured, and the conduction offsets on 40, many of them derived from measured gaps. They were 0.91 and 0.93 eV off (root mean square). Half of the valence offsets were within 0.38 eV, but 19 missed by over 1 eV, and the worst by 3.9 eV. Sorted afterwards, those with a face that is said to be made neutral by a partly filled plane, or with a warning of a field, did no better than predicting no change, and those with a gap of over 6 eV were about 1.2 eV off. The work and the dipole are unchecked. About a fifth of the library was added after this comparison: most of its magnets, ordered alloys and semimetals, every crystal of over 24 atoms, and those with Pr, Nd or a noble gas.", "properties": {"valence offset": {"bar": "missed, with a mean error in a change of 0.92 eV, against a bar of 0.35 and 1.76 for predicting no change", "least_change_taken_as_resolved": "0.95 eV"}, "conduction offset": {"bar": "missed, with a mean error in a change of 0.70 eV, against a bar of 0.35 and 1.42 for predicting no change", "least_change_taken_as_resolved": "0.95 eV"}}}, "known_limit": "Our DFT code often warns that a k-mesh, which is shifted off Γ, lacks the crystal's symmetry. For 107 bulk crystals with that warning, the HSE06 gaps were within 0.1 eV of VASP's. Its effect on the slabs is untested.", "warnings": ["Nothing tests how far the two crystals would react in time, or whether this interface could be grown. Other faces, endings or oxygen contents can give very different values."], "caution": "Some of these results are doubtful; see the notes after them.", "substrate": {"formula": "Sc2O2S", "space_group": "P6_3/mmc", "lattice_lengths_A": [3.527, 3.527, 12.538], "face": "(0001)", "cells_in_the_ending": 1, "outer_planes_before_relaxing": "O, Sc at 0.5 Å, S at 2.3 Å", "on_the_relaxed_bare_face": "each element's outermost atom lies at a depth of 0.0 Å for O, 0.6 Å for Sc and 2.4 Å for S", "hse06_gap_eV": 3.24, "r2scan_rvv10_gap_without_spin_orbit_coupling_eV": 2.39, "spin_orbit_coupling_included": false, "bare_ionisation_energy_eV": 5.94, "bare_electron_affinity_eV": 2.7}, "film": {"formula": "Ba3P4", "space_group": "Fdd2", "lattice_lengths_A": [14.824, 18.217, 6.184], "face": "(100)", "cells_in_the_ending": 1, "outer_planes_before_relaxing": "P, P at 1.1 Å, Ba₃ at 2.3 Å (the cut goes through a plane of P₂, and leaves it partly filled, with P)", "on_the_relaxed_bare_face": "each element's outermost atom lies at a depth of 0.0 Å for P and 0.8 Å for Ba", "note": "The lattice lengths are the unstrained crystal's, and the bare levels the strained film's.", "hse06_gap_eV": 1.07, "r2scan_rvv10_gap_without_spin_orbit_coupling_eV": 0.64, "spin_orbit_coupling_included": true, "bare_ionisation_energy_eV": 3.14, "bare_electron_affinity_eV": 2.07}, "fit": "1 cell of Ba₃P₄(100) on 5 of Sc₂O₂S(0001), with [001] along [1-100], in 53.9 Å² and 117 atoms; the film is strained by −1.2% and −3.2% in the plane and +1.7% along its normal", "values": {"valence_offset_eV": null, "conduction_offset_eV": null, "work_of_separation_J_per_m2": null, "shortest_distance_across_A": 2.4, "interface_dipole_eV": null, "alignment": null}, "standard_errors": {}, "definitions": {"valence_offset_eV": "The film's valence edge less the substrate's.", "conduction_offset_eV": "The film's conduction edge less the substrate's.", "work_of_separation_J_per_m2": "The energy to part the interface into two relaxed slabs, with the film still strained.", "shortest_distance_across_A": "The shortest distance between an atom of the substrate and one of the film.", "interface_dipole_eV": "How far joining raises the film's levels against the substrate's, from where a common vacuum level puts them."}, "search": ["Sc₂O₂S ends, before relaxing and in one cell of its face, in O, Sc at 0.5 Å, S at 2.3 Å", "Ba₃P₄ ends, before relaxing and in one cell of its face, in P, P at 1.1 Å, Ba₃ at 2.3 Å (the cut goes through a plane of P₂, and leaves it partly filled, with P)"], "other_endings": [], "bonding": "shortest distance across 2.40 Å (P–O, the film's atom first); contacts within 1.17 times their covalent radii and 0.7 Å of both atoms' shortest: P–Sc 5.6 per nm² at 2.62–2.78 Å, Ba–O 3.7 per nm² at 2.74–2.80 Å", "structure": {"cell_A": [[0.0, 6.11, 0.0], [-8.818, -3.055, 0.0], [0.0, 0.0, 56.0]], "symbols": "O Sc S Sc O O Sc S Sc O O Sc S Sc O O Sc S Sc O O Sc S Sc O O Sc S Sc O O Sc S Sc O O Sc S Sc O O Sc S Sc O O Sc S Sc O O Sc S Sc O O Sc S Sc O O Sc S Sc O O Sc S Sc O O Sc S Sc O P P Ba Ba Ba P P P P Ba Ba Ba P P P P Ba Ba Ba P P P P Ba Ba Ba P P P P Ba Ba Ba P P P P Ba Ba Ba P P", "substrate_atoms": 75, "positions_from_the_learned_potential_A": [[-7.06, 2.04, 7.31], [-5.3, 1.02, 7.88], [-7.06, -0.0, 9.67], [-5.29, 1.02, 11.46], [-7.06, 2.04, 11.97], [-5.29, 1.02, 13.6], [-7.05, 2.04, 14.12], [-7.05, -0.0, 15.92], [-7.05, 2.04, 17.71], [-5.29, 1.02, 18.23], [-7.06, 2.03, 19.88], [-5.29, 1.03, 20.36], [-7.08, 0.04, 22.25], [-5.32, 1.05, 23.99], [-7.03, 2.28, 24.48], [-3.53, 2.04, 7.31], [-1.77, 1.02, 7.88], [-3.53, -0.0, 9.67], [-1.77, 1.02, 11.46], [-3.53, 2.04, 11.97], [-1.76, 1.02, 13.6], [-3.53, 2.04, 14.12], [-3.53, -0.0, 15.92], [-3.53, 2.04, 17.71], [-1.76, 1.02, 18.23], [-3.52, 2.04, 19.86], [-1.76, 1.01, 20.36], [-3.53, 0.01, 22.13], [-1.82, 0.97, 23.88], [-3.53, 2.05, 24.67], [-5.29, -1.02, 7.31], [-3.53, 4.07, 7.88], [-5.3, 3.05, 9.67], [-3.53, 4.07, 11.46], [-5.3, -1.02, 11.97], [-3.53, 4.07, 13.6], [-5.29, -1.02, 14.12], [-5.29, 3.05, 15.92], [-5.29, -1.02, 17.71], [-3.53, 4.07, 18.23], [-5.31, -1.01, 19.88], [-3.53, 4.07, 20.35], [-5.28, 3.04, 22.13], [-3.48, 4.01, 23.77], [-5.05, -1.13, 24.42], [-0.0, 2.04, 7.31], [-7.06, -2.04, 7.88], [-0.0, -0.0, 9.67], [-7.06, -2.04, 11.46], [-0.0, 2.04, 11.97], [-7.05, -2.04, 13.6], [-0.0, 2.04, 14.12], [0.0, 0.0, 15.92], [-0.0, 2.04, 17.71], [-7.05, -2.04, 18.23], [-8.8, -1.01, 19.88], [-7.06, -2.04, 20.37], [-0.02, 6.09, 22.2], [-7.02, -1.93, 23.93], [-0.23, 1.89, 24.67], [-1.77, 5.09, 7.31], [-0.0, 4.07, 7.88], [-1.77, 3.05, 9.67], [-0.0, 4.07, 11.46], [-1.77, 5.09, 11.97], [-0.0, 4.07, 13.6], [-1.76, 5.09, 14.12], [-1.76, 3.05, 15.92], [-1.76, 5.09, 17.71], [-0.0, 4.07, 18.23], [-1.76, 5.09, 19.86], [-0.01, 4.08, 20.38], [-1.72, 3.05, 22.17], [-8.72, 1.0, 24.18], [-1.86, 5.08, 24.73], [-2.39, -0.09, 48.69], [-4.21, 0.07, 47.59], [-6.95, 0.22, 46.47], [-3.42, 3.16, 47.38], [-1.21, 0.01, 45.99], [-4.19, -0.52, 45.3], [-1.01, 2.97, 45.05], [-5.63, 3.94, 44.82], [-8.48, 1.21, 43.87], [-5.39, 1.27, 42.9], [-8.43, -1.87, 42.79], [-2.68, 4.33, 42.68], [-8.42, 1.16, 41.62], [-2.65, 1.33, 41.28], [-7.05, -0.19, 40.52], [-4.01, 2.68, 40.18], [-7.08, 2.8, 39.12], [-4.02, -0.34, 39.02], [-1.04, 2.8, 38.91], [-4.13, 2.7, 37.86], [-1.05, -0.22, 37.5], [-5.46, 1.31, 36.76], [-8.54, -1.88, 36.4], [-5.45, -1.79, 35.35], [-8.43, 1.18, 35.25], [-2.68, 1.28, 35.14], [-8.42, -1.9, 34.08], [-2.65, 4.39, 33.74], [-7.05, 2.86, 32.98], [-4.01, -0.37, 32.64], [-7.16, -0.32, 31.52], [-4.05, 2.74, 31.52], [-1.04, -0.29, 31.33], [-4.09, -0.33, 30.38], [-1.34, 2.56, 29.64], [-5.37, -1.62, 29.19], [-8.68, 1.07, 28.99], [-5.26, 1.49, 28.12], [-8.52, -1.87, 27.29], [-2.55, 4.46, 27.26], [-8.08, 1.2, 26.88], [-6.51, -0.14, 26.02]], "relaxed_positions_A": [[-7.06, 2.04, 7.31], [-5.3, 1.02, 7.88], [-7.06, -0.0, 9.67], [-5.29, 1.02, 11.46], [-7.06, 2.04, 11.97], [-5.29, 1.02, 13.6], [-7.05, 2.04, 14.12], [-7.05, 0.0, 15.92], [-7.05, 2.04, 17.71], [-5.29, 1.02, 18.23], [-7.06, 2.03, 19.86], [-5.28, 1.03, 20.37], [-7.07, 0.04, 22.25], [-5.33, 1.04, 24.03], [-7.05, 2.29, 24.47], [-3.53, 2.04, 7.31], [-1.77, 1.02, 7.88], [-3.53, -0.0, 9.67], [-1.77, 1.02, 11.46], [-3.53, 2.04, 11.97], [-1.76, 1.02, 13.6], [-3.53, 2.04, 14.12], [-3.53, 0.0, 15.92], [-3.53, 2.04, 17.71], [-1.76, 1.02, 18.23], [-3.52, 2.04, 19.85], [-1.75, 1.01, 20.37], [-3.53, 0.02, 22.13], [-1.83, 0.97, 23.89], [-3.52, 2.04, 24.67], [-5.29, -1.02, 7.31], [-3.53, 4.07, 7.88], [-5.3, 3.05, 9.67], [-3.53, 4.07, 11.46], [-5.3, -1.02, 11.97], [-3.53, 4.07, 13.6], [-5.29, -1.02, 14.12], [-5.29, 3.05, 15.92], [-5.29, -1.02, 17.71], [-3.53, 4.07, 18.23], [-5.31, -1.01, 19.87], [-3.53, 4.07, 20.36], [-5.28, 3.04, 22.13], [-3.47, 4.0, 23.79], [-5.03, -1.13, 24.42], [-0.0, 2.04, 7.31], [-7.06, -2.04, 7.88], [-0.0, -0.0, 9.67], [-7.06, -2.04, 11.46], [-0.0, 2.04, 11.97], [-7.05, -2.04, 13.6], [0.0, 2.04, 14.12], [0.0, 0.0, 15.92], [0.0, 2.04, 17.71], [-7.05, -2.04, 18.23], [-8.8, -1.01, 19.87], [-7.06, -2.04, 20.39], [-0.02, 6.1, 22.19], [-7.01, -1.91, 23.97], [-0.24, 1.92, 24.65], [-1.77, 5.09, 7.31], [-0.0, 4.07, 7.88], [-1.77, 3.05, 9.67], [-0.0, 4.07, 11.46], [-1.77, 5.09, 11.97], [0.0, 4.07, 13.6], [-1.76, 5.09, 14.12], [-1.76, 3.05, 15.92], [-1.76, 5.09, 17.71], [0.0, 4.07, 18.23], [-1.76, 5.08, 19.85], [-0.0, 4.08, 20.39], [-1.72, 3.05, 22.17], [-8.74, 1.01, 24.17], [-1.85, 5.07, 24.71], [-2.41, -0.11, 48.74], [-4.23, 0.04, 47.63], [-6.97, 0.19, 46.51], [-3.44, 3.13, 47.43], [-1.23, -0.02, 46.03], [-4.21, -0.54, 45.34], [-1.03, 2.95, 45.1], [-5.65, 3.91, 44.86], [-8.51, 1.18, 43.91], [-5.41, 1.24, 42.95], [-8.45, -1.9, 42.83], [-2.7, 4.3, 42.72], [-8.44, 1.13, 41.66], [-2.67, 1.3, 41.32], [-7.08, -0.22, 40.56], [-4.03, 2.66, 40.22], [-7.1, 2.78, 39.16], [-4.04, -0.37, 39.06], [-1.06, 2.77, 38.95], [-4.15, 2.67, 37.9], [-1.07, -0.24, 37.54], [-5.48, 1.28, 36.81], [-8.56, -1.91, 36.44], [-5.47, -1.82, 35.4], [-8.45, 1.16, 35.29], [-2.7, 1.25, 35.18], [-8.44, -1.93, 34.12], [-2.67, 4.36, 33.79], [-7.08, 2.83, 33.02], [-4.03, -0.4, 32.69], [-7.18, -0.37, 31.52], [-4.06, 2.73, 31.54], [-1.06, -0.33, 31.37], [-4.11, -0.34, 30.41], [-1.31, 2.58, 29.66], [-5.37, -1.65, 29.18], [-8.72, 1.12, 28.96], [-5.34, 1.45, 28.19], [-8.56, -1.89, 27.3], [-2.61, 4.47, 27.28], [-8.1, 1.19, 26.86], [-6.52, -0.16, 26.02]], "largest_force_eV_per_A": 0.039}, "notes_on_the_results": {"warnings": ["Alone, the slab of Ba₃P₄ has states deep in its gap, as a face that isn't fully reconstructed does. Its bare levels, the dipole and the work may therefore be far from a real surface's, and so may the line-up where the crystals hardly bond.", "Alone, the slab of Ba₃P₄ has rearranged, moving an atom of P by 2.4 Å. Its bare levels are that slab's, and the work is measured against it.", "The joined cell is the search's own, and wasn't started again from the lower bare film, so it may not be the lowest. A lower one would have a higher work, and could have another line-up and dipole.", "The comparison with measurements had each search's own bare slabs and joined cell, so it doesn't test a work that is found this way."], "why_null": "Values of valence_offset_eV, conduction_offset_eV, work_of_separation_J_per_m2, interface_dipole_eV and alignment that aren't known to be sound are left out."}, "run_times": ["structure search with the learned potential PET-MAD and D3 (117 atoms): 248 s on 16 vCPUs (AMD EPYC).", "r²SCAN+rVV10 potentials and edges of a bulk crystal in our DFT code, 2 runs (10 to 14 atoms): 7 to 18 s each on 16 vCPUs (Intel Xeon).", "HSE06 band edges of a bulk crystal in our DFT code, 2 runs (10 to 14 atoms): 10 to 19 s each on 16 vCPUs (AMD EPYC).", "r²SCAN+rVV10 relaxation of a slab in our DFT code, 3 runs (42 to 117 atoms): 96 to 550 s each on 16 vCPUs (Intel Xeon).", "r²SCAN+rVV10 single point of a slab in our DFT code, 3 runs (42 to 117 atoms): 81 to 289 s each on 16 vCPUs (AMD EPYC, Intel Xeon).", "r²SCAN+rVV10 relaxation of the film that starts from the table's slab in our DFT code (42 atoms): 92 s on 16 vCPUs (Intel Xeon).", "r²SCAN+rVV10 single point of the film that starts from the table's slab in our DFT code (42 atoms): 50 s on 16 vCPUs (Intel Xeon).", "HSE06 band edges of Sc₂O₂S, at listed points and over the zone, in our DFT code (10 atoms): 13 s on 16 vCPUs (AMD EPYC).", "HSE06 band edges of Ba₃P₄, at listed points and over the zone, in our DFT code (14 atoms): 31 s on 16 vCPUs (AMD EPYC)."]}